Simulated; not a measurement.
{"property": "migration barrier, by several methods", "host": "In2O3", "host_structure": "bixbyite", "defect": "vacancy of O", "charge": 2, "unpaired_electrons": 0, "definition": "One hop of an atom of O into the fully charged vacancy, over the shortest distance between two sites of that element (in r²SCAN's perfect crystal, 2.81 Å), counted from the lower of its two ends. It had one elastic band, and no other path or form was sought, so it needn't be the barrier to long-range diffusion. That charge needn't be the stable one.", "in_every_method": "The structures are r²SCAN's, in fixed supercells on the host's r²SCAN lattice, and the other methods' values are at those. A method shares the doubts of those that it builds on. There is no zero-point, thermal or spin–orbit term, and the two functionals have no added dispersion term. The supercells have no spin polarisation. A charged cell has a uniform background, and no correction, which would nearly cancel in a barrier.", "check_against_measurements": "The measured barriers were in cubic halides, LiH, MgO and SrTiO₃, and all but one were under 1 eV, so they say little of other oxides, nitrides or higher charges, whose errors may be several times as large.", "methods": [{"method": "r²SCAN", "program": "dft", "how": "Plane-wave PAW DFT at 520 eV, in 320 sites. The structures were relaxed with one mean-value k-point, and the value is from single points with 2×2×2 k-points.", "known_error": "It missed 18 measured barriers of vacancies in simple salts and oxides by 0.10 eV on average (at worst 0.34 too low).", "barrier_eV": 0.88, "energies_of_the_band's_images_as_relaxed_eV": [0.0, 0.2, 0.66, 0.88, 0.64, 0.19, 0.0]}, {"method": "HSE06", "program": "dft", "how": "r²SCAN's value, plus the change from r²SCAN to HSE06 in self-consistent single points, in 80 sites at 520 eV with 2×2×2 k-points.", "known_error": "It missed 18 measured barriers of vacancies in simple salts and oxides by 0.12 eV on average (at worst 0.38 too low).", "barrier_eV": 0.85}, {"method": "RPA+ on r²SCAN's orbitals", "program": "dft", "how": "r²SCAN's value, plus the change from r²SCAN to exact exchange with random-phase correlation and a local short-range correction, evaluated once on r²SCAN's orbitals. That is for the whole cell of 80 sites at 500 eV, without the cores' correlation, at the one k-point (½, ½, 0).", "known_error": "It missed 18 measured barriers of vacancies in simple salts and oxides by 0.09 eV on average (at worst 0.33 too low). Another k-point moved its change by up to 0.24 eV in a test with a small gap, and by 0.03 or less in four others.", "barrier_eV": 0.88, "each_run_with_its_scf": ["20.6 minutes on 32 vCPUs, with 20 GiB", "19.0 minutes on 32 vCPUs, with 20 GiB"]}, {"method": "RPA+ on HSE06's orbitals", "program": "dft", "how": "HSE06's value, plus the change from HSE06 to exact exchange with random-phase correlation and a local short-range correction, evaluated once on HSE06's orbitals. That is for the whole cell of 80 sites at 500 eV, without the cores' correlation, at the one k-point (½, ½, 0).", "known_error": "It missed 18 measured barriers of vacancies in simple salts and oxides by 0.09 eV on average (at worst 0.34 too low). Other k-points moved its change by up to 0.05 eV in five hops in Si and Ge.", "barrier_eV": 0.87, "each_run_with_its_scf": ["24.6 minutes on 32 vCPUs, with 26 GiB", "23.2 minutes on 32 vCPUs, with 26 GiB"]}, {"method": "CCSD(T) embedded in RPA+", "program": "dft", "how": "The value in RPA+ on HSE06's orbitals, plus the change when coupled cluster with singles, doubles and perturbative triples replaces it for 64 electrons on and around 3 O and 4 In, in the same cell and at the same k-point. It keeps about 8 to 11 virtual natural orbitals for each occupied one, with an MP2 correction for more. The rest of the crystal stays in RPA+.", "known_error": "It missed 18 measured barriers of vacancies in simple salts and oxides by 0.09 eV on average (at worst 0.34 too low). A larger region or more virtual orbitals moved it by up to 0.03 eV in five simple closed-shell hops.", "barrier_eV": 0.87, "each_run_with_its_scf_and_rpa": ["61.8 minutes on 32 vCPUs, with 40 GiB", "69.6 minutes on 32 vCPUs, with 40 GiB"]}], "warnings_in_those_runs": {"correlation_precision": "With these settings, the correlated method runs partly below double precision."}, "structures": {"about": "r²SCAN's places in the smaller cell, in Å, of the atoms near the change, at the minimum and then at the saddle, where like atoms are paired by nearness. A star marks CCSD(T)'s region.", "unit_cell_ang": [[-5.079, 5.079, 5.079], [5.079, -5.079, 5.079], [5.079, 5.079, -5.079]], "supercell_ang": [[0.0, 10.157, 0.0], [10.157, 0.0, 0.0], [0.0, 0.0, -10.157]], "atoms": ["O* 0.00 0.00 0.00 → -1.10 0.32 0.56", "In* -1.27 1.21 -1.16 → -1.42 1.30 -1.15", "In* -0.84 -1.53 1.27 → -0.92 -1.54 1.32", "In* 1.50 -1.37 -1.06 → 1.61 -1.51 -1.10", "In* 1.52 0.84 1.52 → 1.54 0.87 1.63", "O* 0.13 -0.40 2.74 → 0.22 -0.44 2.74", "O* -2.15 2.49 0.33 → -2.23 2.79 0.29", "O 0.59 -2.78 0.36 → 0.57 -2.69 0.36", "O 2.87 -0.40 0.30 → 2.72 -0.40 0.31", "In -3.63 1.65 1.60 → -3.52 1.61 1.54", "O 0.23 2.31 -2.04 → 0.21 2.25 -1.99", "O -2.16 -0.38 -2.27 → -2.17 -0.38 -2.32", "O -2.20 -2.61 -0.04 → -2.24 -2.70 -0.04"]}, "run_times": ["r²SCAN relaxation of the crystal, in the DFT code (40 atoms): 25 s on 16 vCPUs (AMD EPYC).", "r²SCAN relaxation, in the DFT code, 4 runs (79 to 319 atoms): 16 to 203 s each on 16 vCPUs (AMD EPYC).", "r²SCAN elastic band, in the DFT code, 2 runs (79 to 319 atoms): 38 to 491 s each on 32 vCPUs (AMD EPYC).", "r²SCAN single point, in the DFT code, 4 runs (79 to 319 atoms): 18 to 471 s each on 16 vCPUs (AMD EPYC, Intel Xeon).", "HSE06 single point, in the DFT code, 2 runs (79 atoms): 92 to 107 s each on 16 vCPUs (AMD EPYC).", "RPA+ single point on r²SCAN's orbitals, in the DFT code, 2 runs (79 atoms): 1,142 to 1,235 s each on 32 vCPUs (AMD EPYC).", "RPA+ single point on HSE06's orbitals, in the DFT code, 2 runs (79 atoms): 1,396 to 1,475 s each on 32 vCPUs (AMD EPYC).", "CCSD(T) within RPA+ single point on HSE06's orbitals, in the DFT code, 2 runs (79 atoms): 3,708 to 4,180 s each on 32 vCPUs (AMD EPYC)."]}